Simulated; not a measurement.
{"material": "P4/mmm CoPt(100) on R-3m KYS₂(10-11)", "family": "metals on semiconductors and insulators", "design": {"substrate": "KYS2", "film": "CoPt", "fit": 1}, "method": "One abrupt interface between two stoichiometric slabs in vacuum, at 0 K, with the film strained to the substrate. Indices are on the axes of each space group's standard setting. Each crystal was relaxed beforehand in r²SCAN+rVV10 in VASP. The learned potential PET-MAD ranked its faces and endings, and with D3 chose the arrangement, and but for magnetic metals and some other magnets set the film's thinning and inner displacements and each slab's far face, which DFT holds as they are. r²SCAN+rVV10 in our DFT code (PAW, 480 eV, dipole correction) relaxed up to 6 Å on each side of the interface, and the same atoms of each slab alone, for up to three pairs of endings. The values are those of the pair with the highest work of separation less the cost of its two cuts, which is the potential's less what the bare slabs gain in DFT. Band edges are those of the unstrained bulk crystals in HSE06, plus any spin–orbit shift from r²SCAN in VASP, lined up by the atoms' potentials in each slab's middle, and followed to the interface along any field there.", "check_against_measurements": {"summary": "The barriers were compared with published measurements on 249 pairs, whatever face was measured and with a pair's two barriers related by its measured gap, and were 0.45 eV off for electrons and 0.53 for holes (root mean square), with the largest misses on wide gaps. Their differences between two substrates under one metal beat predicting none, though for electrons only narrowly without the gaps of over 5 eV, but those between two metals on one substrate didn't: they were 0.44 eV off against 0.38, though 70% of those measured at 0.2 eV or more had the right sign. The works were compared with those of 62 pairs, mostly from liquid drops on ceramics or glass and then raised by 28% (the median by which the solid metals' calculated surface energies exceed their liquids' measured surface tensions), and were 0.76 J/m² too high on average, most of all on nitrides, SiC and diamond, and their differences were worse than predicting none (1.04 against 0.54 J/m²). The dipole is unchecked. Where two metals' barriers were calculated to differ by 0.65 eV or more, the measured difference was typically a third of that, so a ranking of metals is the calculation's, and may not hold in real contacts. The 25 electron barriers that were calculated at 0.6 eV or less, with 1.5 eV or more for holes, were 0.5 eV too low on average. About a fifth of the library was added after this comparison: most of its magnets, ordered alloys and semimetals, every crystal of over 24 atoms, and those with Pr, Nd or a noble gas. Eleven electron barriers with those metals, seven of them Cr's, were then 0.77 eV off, or 0.43 without Cr on BN, which was 2.2 eV too low. Three more were stopped unfinished.", "properties": {"electron barrier": {"bar": "missed, with an error in a change of substrate of 0.63 eV, against a bar of 0.40 and 1.31 for predicting no change", "least_change_taken_as_resolved": "0.65 eV"}, "hole barrier": {"bar": "missed, with an error in a change of substrate of 0.80 eV, against a bar of 0.40 and 1.71 for predicting no change", "least_change_taken_as_resolved": "0.8 eV"}}, "failed": {"a barrier's change between two metals on one substrate": "an error of 0.44 eV, against a bar of 0.40 and 0.38 for predicting no change", "work of separation": "an error in a change of 1.04 J/m², against a bar of 0.45 and 0.54 for predicting no change"}}, "known_limit": "Against measurements of liquid metals on crystals with a gap, this method's works of separation did worse than predicting no change. They are those of ideal, clean faces, and can be many times the measured ones, above all on diamond, SiC and nitrides. Our DFT code often warns that a k-mesh, which is shifted off Γ, lacks the crystal's symmetry. For 107 bulk crystals with that warning, the HSE06 gaps were within 0.1 eV of VASP's. Its effect on the slabs is untested.", "warnings": ["Nothing tests how far the two crystals would react in time, or whether this interface could be grown. Other faces, endings or oxygen contents can give very different values."], "caution": "Some of these results are doubtful; see the notes after them.", "substrate": {"formula": "KYS2", "space_group": "R-3m", "lattice_lengths_A": [4.027, 4.027, 21.817], "face": "(10-11)", "cells_in_the_ending": 2, "outer_planes_before_relaxing": "K, S₂ at 0.8 Å, Y₂ at 1.7 Å, S₂ at 2.6 Å", "on_the_relaxed_bare_face": "each element's outermost atom lies at a depth of 0.0 Å for K, 0.9 Å for S and 1.9 Å for Y", "hse06_gap_eV": 3.25, "r2scan_rvv10_gap_without_spin_orbit_coupling_eV": 2.68, "spin_orbit_coupling_included": true, "bare_ionisation_energy_eV": 5.11, "bare_electron_affinity_eV": 1.86}, "film": {"formula": "CoPt", "space_group": "P4/mmm", "lattice_lengths_A": [2.672, 2.672, 3.711], "face": "(100)", "cells_in_the_ending": 1, "outer_planes_before_relaxing": "Pt, Co at 1.3 Å, Pt at 2.7 Å", "on_the_relaxed_bare_face": "each element's outermost atom lies at a depth of 0.0 Å for Pt and 1.3 Å for Co", "note": "The lattice lengths are the unstrained crystal's, and the bare levels the strained film's.", "bare_work_function_eV": 4.73}, "fit": "6 cells of CoPt(100) on 2 of KYS₂(10-11), with [012] along [01-1-1], in 59.3 Å² and 108 atoms; the film is strained by +4.5% and −4.6% in the plane and +0.1% along its normal", "values": {"electron_barrier_eV": 1.51, "hole_barrier_eV": 1.74, "work_of_separation_J_per_m2": 1.32, "shortest_distance_across_A": 2.29, "interface_dipole_eV": 1.35}, "standard_errors": {}, "definitions": {"electron_barrier_eV": "The substrate's conduction edge less the Fermi level.", "hole_barrier_eV": "The Fermi level less the substrate's valence edge.", "work_of_separation_J_per_m2": "The energy to part the interface into two relaxed slabs, with the film still strained.", "shortest_distance_across_A": "The shortest distance between an atom of the substrate and one of the film.", "interface_dipole_eV": "How far joining raises the film's levels against the substrate's, from where a common vacuum level puts them."}, "search": ["the learned potential PET-MAD, with D3's dispersion, relaxed 32 placings of 2 pairs of endings, and has a work of separation of 1.53 J/m² for this one", "KYS₂(10-11) is made neutral by a partly filled outer plane, and ends, before relaxing and in 2 cells of its face, in K, S₂ at 0.8 Å, Y₂ at 1.7 Å, S₂ at 2.6 Å", "CoPt ends, before relaxing and in one cell of its face, in Pt, Co at 1.3 Å, Pt at 2.7 Å", "CoPt's (100) is (110) on the fcc-like axes that are often used for it", "the potential has no spin, and was given Ni in place of Co", "in the search, ferromagnetic CoPt kept its bulk's structure throughout"], "other_endings": ["in the same DFT with CoPt ending in Co, Pt at 1.3 Å, Co at 2.7 Å, which ranks 0.16 J/m² behind: electron barrier 1.08 eV, hole barrier 2.17 eV, dipole +1.51 eV and work of separation 0.95 J/m², with a bare work function of 4.45 eV for CoPt and Co–S nearest across (its joined cell's furthest atom, of K, moved 1.39 Å; less sure, for a rearranged joined cell)"], "bonding": "shortest distance across 2.29 Å (Pt–S, the film's atom first); contacts within 1.17 times their covalent radii and 0.7 Å of both atoms' shortest: Pt–S 5.1 per nm² at 2.29–2.38 Å, Pt–K 5.1 per nm² at 3.04–3.12 Å, Pt–Y 6.7 per nm² at 3.06–3.70 Å, Co–K 1.7 per nm² at 3.19 Å", "structure": {"cell_A": [[-2.013, 7.365, 0.0], [-8.053, 0.0, 0.0], [0.0, 0.0, 48.0]], "symbols": "K S S Y Y S S K K S S Y Y S S K K S S Y Y S S K K S S Y Y S S K K S S Y Y S S K K S S Y Y S S K Co Pt Co Pt Co Pt Co Pt Co Pt Co Pt Co Pt Co Pt Co Pt Co Pt Co Pt Co Pt Co Pt Co Pt Co Pt Co Pt Co Pt Co Pt Co Pt Co Pt Co Pt Co Pt Co Pt Co Pt Co Pt Co Pt Co Pt Co Pt Co Pt Co Pt", "substrate_atoms": 48, "positions_from_the_learned_potential_A": [[-6.06, 4.32, 7.15], [-4.06, 6.44, 8.03], [-8.02, 6.51, 7.98], [-8.07, 0.42, 9.05], [-4.01, 0.49, 9.1], [-6.06, 2.28, 9.78], [-1.99, 2.22, 9.84], [-3.98, 4.54, 10.56], [-8.09, 4.56, 10.54], [-2.0, 6.87, 11.54], [-6.05, 6.87, 11.55], [-6.04, 1.23, 12.37], [-2.01, 1.22, 12.38], [-4.03, 2.86, 13.29], [-8.05, 2.86, 13.29], [-2.01, 5.16, 14.1], [-6.04, 5.16, 14.1], [-6.04, 0.11, 14.91], [-2.01, 0.11, 14.91], [-4.03, 1.76, 15.82], [-8.05, 1.76, 15.82], [-2.01, 3.41, 16.74], [-6.04, 3.41, 16.74], [-8.05, 5.71, 17.54], [-4.03, 5.71, 17.54], [-4.03, 0.66, 18.35], [-8.05, 0.66, 18.35], [-2.01, 2.31, 19.27], [-6.04, 2.31, 19.27], [-8.05, 3.96, 20.18], [-4.03, 3.96, 20.18], [-6.04, 6.26, 20.99], [-2.01, 6.26, 20.99], [-2.01, 1.21, 21.8], [-6.04, 1.21, 21.8], [-8.05, 2.84, 22.79], [-4.03, 2.9, 22.71], [-6.04, 4.46, 23.74], [-2.01, 4.4, 23.69], [-3.93, 6.74, 24.35], [-8.16, 6.77, 24.24], [-8.03, 1.57, 25.31], [-4.05, 1.77, 25.1], [-6.07, 3.12, 26.4], [-2.01, 3.02, 26.4], [-3.93, 4.97, 26.91], [-8.15, 4.86, 26.58], [-6.21, 6.95, 26.77], [-4.08, 3.31, 40.85], [-5.25, 5.15, 39.51], [-4.08, 3.31, 38.18], [-5.25, 5.15, 36.84], [-4.08, 3.31, 35.5], [-5.25, 5.15, 34.17], [-4.08, 3.31, 32.83], [-5.25, 5.15, 31.49], [-4.08, 3.31, 30.16], [-5.25, 5.15, 28.82], [-6.76, 3.31, 40.85], [-7.94, 5.15, 39.51], [-6.76, 3.31, 38.18], [-7.94, 5.15, 36.84], [-6.76, 3.31, 35.5], [-7.94, 5.15, 34.17], [-6.76, 3.31, 32.83], [-7.94, 5.15, 31.49], [-6.76, 3.31, 30.16], [-7.94, 5.15, 28.82], [-6.43, 6.99, 40.85], [-5.59, 1.47, 39.51], [-6.43, 6.99, 38.18], [-5.59, 1.47, 36.84], [-6.43, 6.99, 35.5], [-5.59, 1.47, 34.17], [-6.43, 6.99, 32.83], [-5.59, 1.47, 31.49], [-6.43, 6.99, 30.16], [-5.59, 1.47, 28.82], [-1.39, 3.31, 40.85], [-2.57, 5.15, 39.51], [-1.39, 3.31, 38.18], [-2.57, 5.15, 36.84], [-1.39, 3.31, 35.5], [-2.57, 5.15, 34.17], [-1.39, 3.31, 32.83], [-2.57, 5.15, 31.49], [-1.39, 3.31, 30.16], [-2.57, 5.15, 28.82], [-9.11, 6.99, 40.85], [-8.27, 1.47, 39.51], [-9.11, 6.99, 38.18], [-8.27, 1.47, 36.84], [-9.11, 6.99, 35.5], [-8.27, 1.47, 34.17], [-9.11, 6.99, 32.83], [-8.27, 1.47, 31.49], [-9.11, 6.99, 30.16], [-8.27, 1.47, 28.82], [-3.74, 6.99, 40.85], [-2.9, 1.47, 39.51], [-3.74, 6.99, 38.18], [-2.9, 1.47, 36.84], [-3.74, 6.99, 35.5], [-2.9, 1.47, 34.17], [-3.74, 6.99, 32.83], [-2.9, 1.47, 31.49], [-3.74, 6.99, 30.16], [-2.9, 1.47, 28.82]], "relaxed_positions_A": [[-6.06, 4.32, 7.15], [-4.06, 6.44, 8.03], [-8.02, 6.51, 7.98], [-8.07, 0.42, 9.05], [-4.01, 0.49, 9.1], [-6.06, 2.28, 9.78], [-1.99, 2.22, 9.84], [-3.98, 4.54, 10.56], [-8.09, 4.56, 10.54], [-2.0, 6.87, 11.54], [-6.05, 6.87, 11.55], [-6.04, 1.23, 12.37], [-2.01, 1.22, 12.38], [-4.03, 2.86, 13.29], [-8.05, 2.86, 13.29], [-2.01, 5.16, 14.1], [-6.04, 5.16, 14.1], [-6.04, 0.11, 14.91], [-2.01, 0.11, 14.91], [-4.03, 1.76, 15.82], [-8.05, 1.76, 15.82], [-2.01, 3.41, 16.74], [-6.04, 3.41, 16.74], [-8.05, 5.71, 17.54], [-4.03, 5.71, 17.54], [-4.03, 0.66, 18.35], [-8.05, 0.66, 18.35], [-2.01, 2.31, 19.27], [-6.04, 2.31, 19.27], [-8.05, 3.96, 20.18], [-4.03, 3.96, 20.18], [-6.04, 6.26, 20.99], [-2.01, 6.26, 20.99], [-2.01, 1.21, 21.8], [-6.04, 1.21, 21.8], [-8.05, 2.84, 22.74], [-4.04, 2.88, 22.68], [-6.05, 4.46, 23.7], [-2.02, 4.41, 23.67], [-3.95, 6.75, 24.35], [-8.15, 6.77, 24.26], [-8.05, 1.59, 25.29], [-4.07, 1.72, 25.06], [-6.08, 3.17, 26.25], [-2.04, 3.12, 26.23], [-3.98, 4.97, 26.9], [-8.15, 4.9, 26.63], [-6.18, 7.01, 26.95], [-4.08, 3.31, 40.91], [-5.26, 5.15, 39.58], [-4.08, 3.31, 38.24], [-5.26, 5.15, 36.9], [-4.08, 3.31, 35.57], [-5.26, 5.15, 34.23], [-4.05, 3.32, 32.87], [-5.27, 5.18, 31.53], [-3.96, 3.3, 30.37], [-5.28, 4.84, 28.88], [-6.77, 3.31, 40.91], [-7.94, 5.15, 39.58], [-6.77, 3.31, 38.24], [-7.94, 5.15, 36.9], [-6.77, 3.31, 35.57], [-7.94, 5.15, 34.23], [-6.78, 3.3, 32.86], [-7.94, 5.21, 31.55], [-6.84, 3.28, 30.32], [-7.99, 5.05, 28.91], [-6.43, 6.99, 40.91], [-5.59, 1.47, 39.58], [-6.43, 6.99, 38.24], [-5.59, 1.47, 36.9], [-6.43, 6.99, 35.57], [-5.59, 1.47, 34.23], [-6.44, 6.98, 32.94], [-5.59, 1.42, 31.57], [-6.41, 6.99, 30.13], [-5.48, 1.72, 28.88], [-1.4, 3.31, 40.91], [-2.57, 5.15, 39.58], [-1.4, 3.31, 38.24], [-2.57, 5.15, 36.9], [-1.4, 3.31, 35.57], [-2.57, 5.15, 34.23], [-1.42, 3.3, 32.84], [-2.55, 5.25, 31.5], [-1.37, 3.31, 30.26], [-2.6, 5.11, 28.83], [-9.12, 6.99, 40.91], [-8.28, 1.47, 39.58], [-9.12, 6.99, 38.24], [-8.28, 1.47, 36.9], [-9.12, 6.99, 35.57], [-8.28, 1.47, 34.23], [-9.11, 7.0, 32.93], [-8.29, 1.39, 31.52], [-9.0, 7.05, 30.06], [-8.19, 1.53, 28.81], [-3.75, 6.99, 40.91], [-2.91, 1.47, 39.58], [-3.75, 6.99, 38.24], [-2.91, 1.47, 36.9], [-3.75, 6.99, 35.57], [-2.91, 1.47, 34.23], [-3.74, 6.98, 32.95], [-2.92, 1.35, 31.57], [-3.8, 7.02, 30.03], [-2.8, 1.68, 28.82]], "largest_force_eV_per_A": 0.063}, "notes_on_the_results": {"warnings": ["KYS₂'s bare levels, and so the dipole, are those of its partly filled plane, and may be far from a real surface's. So may the line-up, where the crystals hardly bond."]}, "run_times": ["structure search with the learned potential PET-MAD and D3 (108 atoms): 219 s on 16 vCPUs (AMD EPYC).", "r²SCAN+rVV10 potentials and edges of a bulk crystal in our DFT code (4 atoms): 8 s on 16 vCPUs (Intel Xeon).", "HSE06 band edges of a bulk crystal in our DFT code (4 atoms): 9 s on 16 vCPUs (AMD EPYC).", "r²SCAN+rVV10 relaxation of a slab in our DFT code, 6 runs (48 to 108 atoms): 54 to 4,085 s each on 16 vCPUs (Intel Xeon).", "r²SCAN+rVV10 single point of a slab in our DFT code, 2 runs (108 atoms): 617 to 900 s each on 60 vCPUs (Intel Xeon).", "r²SCAN+rVV10 single point of a slab in our DFT code, 3 runs (48 to 60 atoms): 67 to 186 s each on 16 vCPUs (Intel Xeon)."]}